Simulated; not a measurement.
{"series": "Diffusion of La along grain boundaries of Ir (fcc)", "what_changes": "the boundary", "about": "These values are gathered from the members' own records, and the series may have further members that aren't given here. A pair of members is compared in the methods that have both. The methods disagree on it if two put it in opposite orders, each by more than any stated margin, and it's otherwise too close to tell if one is within that margin. Signs are counted likewise. A percentage is null where the mean size is within the margin. Agreement between methods doesn't show that they're right.", "quantities": [{"quantity": "activation energy in the easiest direction, in eV", "methods_and_checks": ["r²SCAN forms and saddles in the DFT code, from a learned potential's search, with the other methods as single points on those structures, scaled to their own lattices. They're at 0 K, with one defect in a small periodic cell. Each activation energy counts from the lowest state in its own cell, so a boundary that binds the mover can have a higher one than the crystal and still carry more. H, B, C, N and O were made to travel only as interstitials. This sort missed its lab check, of activation energies in metals. Differences between guests in one metal were off by 0.41 eV, or 148% of their measured size. Differences between metals' self-diffusion were off by 0.50 eV, or 54% of their measured size. Most guests' measurements are of the triple product, which includes segregation, and were compared with the route's top over the guest in the perfect crystal. The median of three of our higher-energy boundaries stood for a polycrystal. Each was taken in its easiest direction, though a real polycrystal needs the harder ones too."], "members": [{"member": "Σ11 (113)[1-10] symmetric tilt boundary", "r²SCAN": 4.51, "PBEsol": 4.4, "RPBE": 4.15}, {"member": "Σ5 (210)[001] symmetric tilt boundary", "r²SCAN": 4.1, "PBEsol": 4.14, "RPBE": 3.77}, {"member": "Σ5 (310)[001] symmetric tilt boundary", "note": "For La in place of Ir, with one Ir vacancy, at the boundary: in this narrow cell it can travel through its periodic image, by a closed row of displaced atoms or by leaving a part of itself behind, which is no lone defect's route. Such forms, and the hops whose proposed paths do so, were set aside. ", "r²SCAN": 3.48, "PBEsol": 3.87, "RPBE": 3.29}], "agreement": {"margin": 0.05, "all methods": {"on_each_member's_sign": {"agree": 3, "disagree": 0}, "on_each_pair's_order": {"agree": 3, "disagree": 0}}, "PBEsol against r²SCAN": {"on_each_member's_sign": {"agree": 3, "disagree": 0}, "on_each_pair's_order": {"agree": 3, "disagree": 0}, "mean_difference": 0.107, "mean_absolute_difference_as_percent_of_the_mean_size": 4.5, "mean_absolute_difference_in_changes_between_members_as_percent_of_their_mean_size": 48.5}, "RPBE against r²SCAN": {"on_each_member's_sign": {"agree": 3, "disagree": 0}, "on_each_pair's_order": {"agree": 3, "disagree": 0}, "mean_difference": -0.293, "mean_absolute_difference_as_percent_of_the_mean_size": 7.3, "mean_absolute_difference_in_changes_between_members_as_percent_of_their_mean_size": 16.5}}}, {"quantity": "segregation energy of the lowest state, in eV (negative where it's bound)", "methods_and_checks": ["r²SCAN forms and saddles in the DFT code, from a learned potential's search, with the other methods as single points on those structures, scaled to their own lattices. They're at 0 K, with one defect in a small periodic cell. Each activation energy counts from the lowest state in its own cell, so a boundary that binds the mover can have a higher one than the crystal and still carry more. H, B, C, N and O were made to travel only as interstitials. This sort missed its lab check, of activation energies in metals. Differences between guests in one metal were off by 0.41 eV, or 148% of their measured size. Differences between metals' self-diffusion were off by 0.50 eV, or 54% of their measured size. Most guests' measurements are of the triple product, which includes segregation, and were compared with the route's top over the guest in the perfect crystal. The median of three of our higher-energy boundaries stood for a polycrystal. Each was taken in its easiest direction, though a real polycrystal needs the harder ones too."], "members": [{"member": "Σ11 (113)[1-10] symmetric tilt boundary", "r²SCAN": -3.05, "PBEsol": -2.66, "RPBE": -2.73}, {"member": "Σ5 (210)[001] symmetric tilt boundary", "r²SCAN": -4.91, "PBEsol": -4.6, "RPBE": -4.48}, {"member": "Σ5 (310)[001] symmetric tilt boundary", "note": "For La in place of Ir, with one Ir vacancy, at the boundary: in this narrow cell it can travel through its periodic image, by a closed row of displaced atoms or by leaving a part of itself behind, which is no lone defect's route. Such forms, and the hops whose proposed paths do so, were set aside. ", "r²SCAN": -3.97, "PBEsol": -3.86, "RPBE": -3.65}], "agreement": {"margin": 0.05, "all methods": {"on_each_member's_sign": {"agree": 3, "disagree": 0}, "on_each_pair's_order": {"agree": 3, "disagree": 0}}, "PBEsol against r²SCAN": {"on_each_member's_sign": {"agree": 3, "disagree": 0}, "on_each_pair's_order": {"agree": 3, "disagree": 0}, "mean_difference": 0.27, "mean_absolute_difference_as_percent_of_the_mean_size": 6.8, "mean_absolute_difference_in_changes_between_members_as_percent_of_their_mean_size": 15.1}, "RPBE against r²SCAN": {"on_each_member's_sign": {"agree": 3, "disagree": 0}, "on_each_pair's_order": {"agree": 3, "disagree": 0}, "mean_difference": 0.357, "mean_absolute_difference_as_percent_of_the_mean_size": 9.0, "mean_absolute_difference_in_changes_between_members_as_percent_of_their_mean_size": 5.9}}}, {"quantity": "activation energy in the easiest direction less the perfect crystal's, in eV", "methods_and_checks": ["r²SCAN forms and saddles in the DFT code, from a learned potential's search, with the other methods as single points on those structures, scaled to their own lattices. They're at 0 K, with one defect in a small periodic cell. Each activation energy counts from the lowest state in its own cell, so a boundary that binds the mover can have a higher one than the crystal and still carry more. H, B, C, N and O were made to travel only as interstitials. This sort missed its lab check, of activation energies in metals. Differences between guests in one metal were off by 0.41 eV, or 148% of their measured size. Differences between metals' self-diffusion were off by 0.50 eV, or 54% of their measured size. Most guests' measurements are of the triple product, which includes segregation, and were compared with the route's top over the guest in the perfect crystal. The median of three of our higher-energy boundaries stood for a polycrystal. Each was taken in its easiest direction, though a real polycrystal needs the harder ones too."], "members": [{"member": "Σ11 (113)[1-10] symmetric tilt boundary", "r²SCAN": 1.52, "PBEsol": 1.01, "RPBE": 1.31}, {"member": "Σ5 (210)[001] symmetric tilt boundary", "r²SCAN": 1.1, "PBEsol": 0.75, "RPBE": 0.92}, {"member": "Σ5 (310)[001] symmetric tilt boundary", "note": "For La in place of Ir, with one Ir vacancy, at the boundary: in this narrow cell it can travel through its periodic image, by a closed row of displaced atoms or by leaving a part of itself behind, which is no lone defect's route. Such forms, and the hops whose proposed paths do so, were set aside. ", "r²SCAN": 0.49, "PBEsol": 0.48, "RPBE": 0.44}], "agreement": {"margin": 0.05, "all methods": {"on_each_member's_sign": {"agree": 3, "disagree": 0}, "on_each_pair's_order": {"agree": 3, "disagree": 0}}, "PBEsol against r²SCAN": {"on_each_member's_sign": {"agree": 3, "disagree": 0}, "on_each_pair's_order": {"agree": 3, "disagree": 0}, "mean_difference": -0.29, "mean_absolute_difference_as_percent_of_the_mean_size": 28.0, "mean_absolute_difference_in_changes_between_members_as_percent_of_their_mean_size": 48.5}, "RPBE against r²SCAN": {"on_each_member's_sign": {"agree": 3, "disagree": 0}, "on_each_pair's_order": {"agree": 3, "disagree": 0}, "mean_difference": -0.147, "mean_absolute_difference_as_percent_of_the_mean_size": 14.1, "mean_absolute_difference_in_changes_between_members_as_percent_of_their_mean_size": 15.5}}}, {"quantity": "activation energy of that mover's dilute flux in the easiest direction less the perfect crystal's, in eV (with the segregation energy counted)", "methods_and_checks": ["r²SCAN forms and saddles in the DFT code, from a learned potential's search, with the other methods as single points on those structures, scaled to their own lattices. They're at 0 K, with one defect in a small periodic cell. Each activation energy counts from the lowest state in its own cell, so a boundary that binds the mover can have a higher one than the crystal and still carry more. H, B, C, N and O were made to travel only as interstitials. This sort missed its lab check, of activation energies in metals. Differences between guests in one metal were off by 0.41 eV, or 148% of their measured size. Differences between metals' self-diffusion were off by 0.50 eV, or 54% of their measured size. Most guests' measurements are of the triple product, which includes segregation, and were compared with the route's top over the guest in the perfect crystal. The median of three of our higher-energy boundaries stood for a polycrystal. Each was taken in its easiest direction, though a real polycrystal needs the harder ones too."], "members": [{"member": "Σ11 (113)[1-10] symmetric tilt boundary", "r²SCAN": -1.53, "PBEsol": -1.65, "RPBE": -1.42}, {"member": "Σ5 (210)[001] symmetric tilt boundary", "r²SCAN": -3.81, "PBEsol": -3.85, "RPBE": -3.56}, {"member": "Σ5 (310)[001] symmetric tilt boundary", "note": "For La in place of Ir, with one Ir vacancy, at the boundary: in this narrow cell it can travel through its periodic image, by a closed row of displaced atoms or by leaving a part of itself behind, which is no lone defect's route. Such forms, and the hops whose proposed paths do so, were set aside. ", "r²SCAN": -3.48, "PBEsol": -3.38, "RPBE": -3.21}], "agreement": {"margin": 0.05, "all methods": {"on_each_member's_sign": {"agree": 3, "disagree": 0}, "on_each_pair's_order": {"agree": 3, "disagree": 0}}, "PBEsol against r²SCAN": {"on_each_member's_sign": {"agree": 3, "disagree": 0}, "on_each_pair's_order": {"agree": 3, "disagree": 0}, "mean_difference": -0.02, "mean_absolute_difference_as_percent_of_the_mean_size": 2.9, "mean_absolute_difference_in_changes_between_members_as_percent_of_their_mean_size": 9.6}, "RPBE against r²SCAN": {"on_each_member's_sign": {"agree": 3, "disagree": 0}, "on_each_pair's_order": {"agree": 3, "disagree": 0}, "mean_difference": 0.21, "mean_absolute_difference_as_percent_of_the_mean_size": 7.1, "mean_absolute_difference_in_changes_between_members_as_percent_of_their_mean_size": 7.0}}}]}